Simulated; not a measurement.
{"formula": "Ba4RhIr2O10", "space_group": "Cmc2_1", "property": "magnetic ground state among collinear orders", "method": {"name": "r²SCAN", "program": "The DFT code, and the DFT code for spin–orbit coupling, in r²SCAN's locally collinear form", "known_error": "On insulators without a U in our tests, it told rightly whether a magnet has a net moment or is an antiferromagnet in 124 of 135, missed measured ordered moments by 0.4 μB on average, and gave an order to 9 of 22 that really have none. Its competing phases and elements may have used one too. Put on one zero, their energies agreed within 0.13 meV per atom in nine of ten, but about one magnetic run in fifty ended in another state."}, "notes": ["The moments are spins alone, and a site's is that within a sphere whose radius is about 0.4 of its atom's shortest bond. That holds only a third to three quarters of a 4d or 5d ion's spin.", "A label such as Ir1 counts that element's sites, in the structure's order.", "The values with spin–orbit coupling rest on a further run, with no atom moved and the spins started along c. All the others leave it out.", "The ground state's two gaps alone don't show whether spin–orbit coupling has inverted the bands.", "The magnetic orders were compared without spin–orbit coupling, which is strong on Ir, and can change which is lowest."], "caution": "Some of these results are doubtful; see the notes after them.", "structure": {"cell": {"a": 5.778, "b": 13.245, "c": 13.234}, "sites": [["Ba", "4a", 0, 0.0051, 0], ["Ba", "4a", 0, 0.2113, 0.2392], ["Ba", "4a", 0, 0.2894, 0.5194], ["Ba", "4a", 0, 0.4917, 0.7603], ["Rh", "4a", 0, 0.3724, 0.03], ["Ir", "4a", 0, 0.13, 0.7329], ["Ir", "4a", 0, 0.2495, 0.8807], ["O", "4a", 0, 0.0173, 0.2208], ["O", "4a", 0, 0.2106, 0.0275], ["O", "4a", 0, 0.2896, 0.7319], ["O", "4a", 0, 0.4795, 0.5421], ["O", "8b", 0.229, 0.1365, 0.848], ["O", "8b", 0.2286, 0.3602, 0.9136], ["O", "8b", 0.2456, 0.1427, 0.6329]], "relaxed_in": "r²SCAN", "starting_structure": "a guess, made by putting other elements into another crystal's structure, and relaxing or resizing it with learned potentials"}, "values": {"magnetic_order": "ferromagnetic", "kind_of_order_is_decided_in_this_method": false, "net_moment_μB_per_formula_unit": 1.0, "magnetisation_T": 0.046, "site_moments_μB": {"Rh": 0.07, "Ir1": 0.35, "O5": 0.06, "O7": 0.12}, "with_spin_orbit": {"sizes_of_spin_moments_μB": {"Ir": {"from": 0.02, "to": 0.28}}, "net_spin_moment_μB_per_formula_unit": 0.22}, "without_it_on_the_same_k_points": {"sizes_of_spin_moments_μB": {"Ir": {"from": 0.0, "to": 0.35}}, "net_spin_moment_μB_per_formula_unit": 1.0}, "list_of_orders": [{"order": "parallel spins", "energy_meV_per_magnetic_atom": 0}, {"order": "spins opposed in none of the Ir1–Ir1 pairs at 5.78 Å, all at 7.22 Å and all at 7.46 Å", "energy_meV_per_magnetic_atom": 0.6}, {"order": "spins opposed in none of the Ir1–Ir1 pairs at 5.78 Å, none at 7.22 Å and half at 7.46 Å", "energy_meV_per_magnetic_atom": 1.3}, {"order": "spins opposed in none of the Ir1–Ir1 pairs at 5.78 Å, all at 7.22 Å and half at 7.46 Å", "energy_meV_per_magnetic_atom": 1.7}, {"order": "spins opposed in all of the Ir1–Ir1 pairs at 5.78 Å, half at 7.22 Å and half at 7.46 Å", "energy_meV_per_magnetic_atom": 9.6}]}, "ground_state": {"method": "r²SCAN", "program": "The DFT code, and the DFT code for spin–orbit coupling, in r²SCAN's locally collinear form", "energy_above_hull_meV_per_atom": 0}, "notes_on_the_results": {"notes": ["By their coarse meshes of k-points, the list's energies can be several meV off.", "The crystal's relaxation began in space group Cc with 34 atoms in the primitive cell, and ended within 0.03 Å of the higher symmetry of space group Cmc2_1.", "The magnetic order is undecided, since the lowest states are too close to rank with confidence. One of them has opposed spins and no net moment, and the values are for another.", "This is the lowest state found from ten collinear starts. The list's distances and energies, per magnetic atom, are from rougher runs with fewer k-points, on the structure relaxed from parallel spins. With the two compared states relaxed and with the full k-points, the best other state lies 0.6 meV per magnetic atom higher. The list leaves out further states, from +2.8 up. The atoms that count as magnetic here are half of the Ir.", "Without a U, the gap in r²SCAN of a compound with moments on an open d shell can be several times too narrow.", "The two runs' gaps are 0.23 eV with the coupling and 0.27 eV without it. The gap with the coupling is given as it stands, so its difference from the ground state's own gap includes the change of PAW data. With the coupling, single spins ended up to 67° from their starting order and axis, so its changes include that.", "With spin–orbit coupling, Ir's spin density can point many ways within each atom, and r²SCAN has no unique form for that. The run with it takes the locally collinear form, which follows the spin's direction at each point. The gap and Ir's spin can depend strongly on that choice, and on the code. The projected form, which is the DFT code's default and takes only the spin along one axis, tends to give narrower gaps, and the multicollinear form wider ones. None is known to be the most accurate.", "The integral of the spin density's size, whatever its direction, is 1.21 μB per formula unit with the coupling and 1.21 without it."]}}